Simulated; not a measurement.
{"formula": "VW2Al8", "space_group": "C2/m", "property": "Bader charges", "method": {"name": "r²SCAN, with Bader's analysis of the density", "program": "our DFT code", "known_error": "In our tests on over 100 crystals, our DFT code's and VASP's mean charges of an element differed by 0.01 e in the median, and by about 0.3 e at most, in perchlorates, where our DFT code's match a calculation with all the electrons."}, "notes": ["Sites are numbered by element in the order of the structure's list, and are given only where an element's atoms differ by 0.05 e or more.", "A Bader charge is not an oxidation state: in a salt it's usually smaller, and in an alloy it also counts how the atoms share the space.", "Our own script averages the atoms' charges, and gives any maximum of the density on a bond between two like atoms of a non-metal or metalloid to those atoms.", "Electrons between the atoms, as in an electride, count as an atom's unless the density has a maximum there.", "The values leave out spin–orbit coupling."], "caution": "The crystal's structure or ground state is in some doubt; see the notes after the results.", "structure": {"cell": {"a": 9.124, "b": 3.654, "c": 9.944, "beta": 101.54}, "sites": [["V", "2a", 0, 0, 0], ["W", "4i", 0.0928, 0, 0.6535], ["Al", "4i", 0.1858, 0, 0.2735], ["Al", "4i", 0.2735, 0, 0.9111], ["Al", "4i", 0.3675, 0, 0.5435], ["Al", "4i", 0.4576, 0, 0.1754]], "relaxed_in": "r²SCAN", "starting_structure": "a guess, made by putting other elements into another crystal's structure, and relaxing or resizing it with learned potentials"}, "values": {"mean_charges_e": {"V": -0.05, "W": -3.58, "Al": 0.9}, "charges_of_unlike_sites_e": {"Al1": 1.22, "Al2": 0.31, "Al3": 1.25, "Al4": 0.82}, "mean_basin_volumes_Å3": {"V": 14.8, "W": 32.3, "Al": 10.4}}, "ground_state": {"method": "r²SCAN", "program": "our DFT code", "energy_above_hull_meV_per_atom": 19, "magnetic_order": "ferromagnetic"}, "notes_on_the_results": {"notes": ["The remaining notes are on the crystal's structure and ground state.", "DFT often gives a metal weak moments that the real one lacks, so this one's may not be real."]}, "run_times": {"this_property": ["Our DFT code, r²SCAN single point with Bader charges (11 atoms, 540 k-points, spin-polarised): 47 s on 16 vCPUs (AMD EPYC)."]}}